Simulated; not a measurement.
{"property": "energy of slip along a plane", "host": "ZnS", "host_structure": "wurtzite", "slip": "slip by 1/3[-1 2 -1 0] on (1 0 -1 0), between its closer planes", "series": ["The slip by 1/3[-1 2 -1 0] on (1 0 -1 0), between its closer planes in wurtzite crystals", "Slip in wurtzite ZnS"], "definition": "It's the generalised stacking-fault energy: the excess over the perfect crystal, for each unit of area, as the crystal above a plane slips on that below. Its highest value is the unstable fault energy, and isn't a dislocation's Peierls barrier. On the straight path the atoms and the cell relax only along the normal. Its second half mirrors its first. On the free path they also relax sideways, at right angles to the vector. No atom relaxes along the vector, and the plane keeps its smallest cell, so a lower route may exist. Where the plane has unlike gaps between its layers of atoms, the curve is for one of them, which the structure shows.", "method": "r²SCAN, with plane waves and PAW, in a leaning periodic cell of 28 atoms with no vacuum, and one slip plane in its 23 Å. The learned potential PET-MAD mapped 143 shifts, up to 1.3 Å to either side of the straight path. Its lowest route gave the free path's starts. The plane waves faded out smoothly about a cutoff of 360 eV, with Gaussian smearing of 0.05 eV, and energies are taken to zero width. It was relaxed on 7×5×1 k-points, and its energy is on 12×8×1. The DFT code's search for lower electronic states ran on each final structure, and included magnetic ones. HSE06, PBEsol and LDA repeated the highest points as single points on r²SCAN's structures, at 300, 300 and 300 eV. The structures were scaled by 0.994 for PBEsol and 0.983 for LDA, which brings the pure host to that functional's own volume. HSE06 took the coarser mesh, and its energies add r²SCAN's change from that to the finer one. There is no spin–orbit coupling, and no vibration or temperature. Neighbours are listed out to 2.85 Å, or to 1.22 times the nearest one's distance if that is more.", "known_errors": "The energy of slip hasn't been checked against measurements. Cells half as long again moved six curves' tops by 0.3% on average. A search on a wider grid, with about four times the points, found no lower unbroken path for any of 20 curves drawn at random.", "geometry_r2SCAN": {"vector_in_the_printed_cells_ang": [-3.807, 0.0, 0.0], "its_length_ang": 3.807, "gap_between_the_atomic_planes_ang": 1.099}, "straight_path": {"highest_energy_mJ_per_m2": {"r2SCAN": 1205, "HSE06": 1153, "PBEsol": 1229, "LDA": 1354}, "agreement": "The methods agree on the sign. They span 201, or 16% of their mean size.", "its_share_of_the_vector": 0.5, "steepest_slope_r2SCAN_GPa": 15.38, "curve_r2SCAN": {"share_of_the_vector": [0.071, 0.143, 0.214, 0.286, 0.357, 0.429, 0.5], "energy_mJ_per_m2": [252, 651, 920, 1071, 1152, 1193, 1205], "restoring_stress_GPa": [15.15, 12.68, 7.45, 4.09, 2.16, 0.94, 0.0], "expansion_along_the_normal_ang": [0.12, 0.34, 0.52, 0.65, 0.74, 0.79, 0.81], "gap_on_the_mesh_eV": [3.05, 2.87, 2.72, 2.42, 2.22, 2.12, 2.08], "shortest_distance_across_the_plane_ang": ["Zn–S 2.20", "S–Zn 2.18", "S–Zn 2.17", "S–Zn 2.17", "S–Zn 2.17", "S–Zn 2.17", "S–Zn 2.17"]}, "at_the_highest_point_r2SCAN": {"on_the_coarser_mesh_mJ_per_m2": 1206, "nearest_inequivalent_atoms": [{"element": "Zn", "height_ang": -4.24, "neighbours_ang": "1 S at 2.327, 1 S at 2.338, 2 S at 2.343", "bader_charge_e": 0.98}, {"element": "Zn", "height_ang": -3.13, "neighbours_ang": "1 S at 2.262, 1 S at 2.338, 2 S at 2.347", "bader_charge_e": 0.99}, {"element": "S", "height_ang": -3.12, "neighbours_ang": "1 Zn at 2.263, 1 Zn at 2.338, 2 Zn at 2.343", "bader_charge_e": -0.96}, {"element": "S", "height_ang": -1.01, "neighbours_ang": "1 Zn at 2.169, 1 Zn at 2.262, 1 Zn at 2.338", "bader_charge_e": -0.97}, {"element": "Zn", "height_ang": -1.0, "neighbours_ang": "1 S at 2.169, 1 S at 2.263, 1 S at 2.338", "bader_charge_e": 0.94}, {"element": "Zn", "height_ang": 3.15, "neighbours_ang": "1 S at 2.262, 1 S at 2.338, 2 S at 2.347", "bader_charge_e": 0.99}], "cell_ang": [[3.807, 0.0, 0.0], [0.0, 6.246, 0.0], [0.0, 0.0, 23.888]], "atoms_ang": ["Zn 0.000 3.115 0.560", "S 0.000 0.777 0.574", "Zn 0.000 6.238 2.771", "S 0.000 3.900 2.754", "Zn 1.903 3.115 3.859", "S 1.903 0.777 3.877", "Zn 1.903 6.238 6.067", "S 1.903 3.900 6.046", "Zn 0.000 3.115 7.171", "S 0.000 0.777 7.185", "Zn 0.000 6.238 9.307", "S 0.000 3.900 9.292", "Zn 0.000 3.115 11.314", "S 0.000 0.777 11.329", "Zn 0.000 6.238 13.451", "S 0.000 3.900 13.437", "Zn 1.903 3.115 14.554", "S 1.903 0.777 14.576", "Zn 1.903 6.238 16.762", "S 1.903 3.900 16.745", "Zn 0.000 3.115 17.850", "S 0.000 0.777 17.867", "Zn 0.000 6.238 20.062", "S 0.000 3.900 20.048", "Zn 1.903 3.115 21.149", "S 1.903 0.777 21.162", "Zn 1.903 6.238 23.360", "S 1.903 3.900 23.347"]}}, "free_path": {"highest_energy_mJ_per_m2": {"r2SCAN": 1083, "HSE06": 1043, "PBEsol": 1114, "LDA": 1238}, "agreement": "The methods agree on the sign. They span 195, or 17% of their mean size.", "its_share_of_the_vector": 0.5, "curve_r2SCAN": {"share_of_the_vector": [0.071, 0.143, 0.214, 0.286, 0.357, 0.429, 0.5, 0.571, 0.643, 0.714, 0.786, 0.857, 0.929], "energy_mJ_per_m2": [245, 612, 848, 976, 1042, 1074, 1083, 1074, 1042, 976, 848, 612, 245], "restoring_stress_GPa": [14.36, 11.3, 6.36, 3.35, 1.68, 0.71, 0.0, -0.71, -1.68, -3.35, -6.36, -11.3, -14.36], "expansion_along_the_normal_ang": [0.1, 0.3, 0.46, 0.59, 0.67, 0.72, 0.73, 0.72, 0.67, 0.59, 0.46, 0.3, 0.1], "move_to_the_side_ang": [0.0, 0.0, 0.0, 0.0, 0.0, 0.0, 0.0, 0.0, 0.0, 0.0, 0.0, 0.0, 0.0], "gap_on_the_mesh_eV": [3.06, 2.95, 2.86, 2.6, 2.42, 2.32, 2.29, 2.32, 2.42, 2.6, 2.86, 2.95, 3.06], "shortest_distance_across_the_plane_ang": ["Zn–S 2.21", "Zn–S 2.19", "Zn–S 2.19", "S–Zn 2.19", "S–Zn 2.19", "S–Zn 2.19", "S–Zn 2.19", "S–Zn 2.19", "S–Zn 2.19", "S–Zn 2.19", "Zn–S 2.19", "Zn–S 2.19", "Zn–S 2.21"]}, "at_the_highest_point_r2SCAN": {"on_the_coarser_mesh_mJ_per_m2": 1084, "nearest_inequivalent_atoms": [{"element": "Zn", "height_ang": -4.2, "neighbours_ang": "1 S at 2.322, 1 S at 2.334, 2 S at 2.355", "bader_charge_e": 0.98}, {"element": "Zn", "height_ang": -3.09, "neighbours_ang": "1 S at 2.273, 1 S at 2.331, 2 S at 2.344", "bader_charge_e": 0.99}, {"element": "S", "height_ang": -3.09, "neighbours_ang": "1 Zn at 2.275, 1 Zn at 2.331, 2 Zn at 2.355", "bader_charge_e": -0.97}, {"element": "S", "height_ang": -0.99, "neighbours_ang": "2 Zn at 2.189, 1 Zn at 2.273", "bader_charge_e": -0.96}, {"element": "Zn", "height_ang": -0.98, "neighbours_ang": "2 S at 2.189, 1 S at 2.275", "bader_charge_e": 0.93}, {"element": "S", "height_ang": 3.09, "neighbours_ang": "1 Zn at 2.275, 1 Zn at 2.330, 2 Zn at 2.355", "bader_charge_e": -0.97}], "cell_ang": [[3.807, 0.0, 0.0], [0.0, 6.246, 0.0], [0.0, 0.001, 23.813]], "atoms_ang": ["Zn 0.000 3.111 0.604", "S 0.000 0.772 0.623", "Zn 0.000 6.232 2.822", "S 0.000 3.895 2.799", "Zn 1.903 3.116 3.902", "S 1.903 0.774 3.928", "Zn 1.903 6.212 6.118", "S 1.903 3.891 6.091", "Zn 0.000 3.123 7.224", "S 0.000 0.793 7.231", "Zn 0.000 6.175 9.335", "S 0.000 3.984 9.327", "Zn 0.000 3.052 11.306", "S 0.000 0.862 11.314", "Zn 0.000 6.248 13.417", "S 0.000 3.918 13.410", "Zn 1.903 3.091 14.523", "S 1.903 0.769 14.550", "Zn 1.903 6.240 16.739", "S 1.903 3.898 16.713", "Zn 0.000 3.110 17.819", "S 0.000 0.774 17.842", "Zn 0.000 6.235 20.037", "S 0.000 3.897 20.018", "Zn 1.903 3.111 21.119", "S 1.903 0.773 21.136", "Zn 1.903 6.234 23.334", "S 1.903 3.897 23.318"]}}, "perfect_crystal_r2SCAN": {"space_group": "P6_3mc (186)", "unstrained_cell_to_which_the_indices_refer": {"a_ang": 3.807, "b_ang": 3.807, "c_ang": 6.246, "alpha": 90.0, "beta": 90.0, "gamma": 120.0}, "bulk_modulus_at_fixed_shape_and_sites_GPa": 78, "unstrained_gap_eV": 2.78, "atoms": [{"element": "Zn", "neighbours_ang": "4 S at 2.335", "bader_charge_e": 0.98}, {"element": "S", "neighbours_ang": "4 Zn at 2.335", "bader_charge_e": -0.98}]}, "run_times": ["r²SCAN relaxation of the perfect crystal, in the DFT code (4 atoms): 10 s on 8 vCPUs (AMD EPYC).", "a search of paths of slip on the learned potential PET-MAD (16 atoms): 29 s on 16 vCPUs (AMD EPYC).", "r²SCAN single points of the perfect crystal, in the DFT code (28 atoms): 110 s on 8 vCPUs (AMD EPYC 9755).", "r²SCAN relaxations and single points along a slip, in the DFT code, 20 runs (28 atoms): 55 to 237 s each on 16 vCPUs (AMD EPYC, AMD EPYC 9755, Intel Xeon).", "HSE06 single points on r²SCAN's structures, in the DFT code (28 atoms): 244 s on 16 vCPUs (Intel Xeon).", "PBEsol search for the perfect crystal's volume, in the DFT code (4 atoms): 4 s on 8 vCPUs (AMD EPYC).", "PBEsol single points on r²SCAN's structures, in the DFT code (28 atoms): 58 s on 16 vCPUs (AMD EPYC).", "LDA search for the perfect crystal's volume, in the DFT code (4 atoms): 4 s on 8 vCPUs (AMD EPYC).", "LDA single points on r²SCAN's structures, in the DFT code (28 atoms): 49 s on 16 vCPUs (AMD EPYC)."]}